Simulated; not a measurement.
{"series": "Adsorption of trimethylsilyl compounds, Me3SiX, on bare NiSi(010), in the setting Pnma, whose b is the shortest axis", "what_changes": "the group X", "about": "These values are gathered from the members' own records, and the series may have further members that aren't given here. A pair of members is compared in the methods that have both. The methods disagree on it if two put it in opposite orders, each by more than any stated margin, and it's otherwise too close to tell if one is within that margin. Signs are counted likewise. A percentage is null where the mean size is within the margin. Agreement between methods doesn't show that they're right.", "quantities": [{"quantity": "adsorption energy, in eV", "methods_and_checks": ["Plane-wave PAW DFT, with one adsorbate in a periodic slab's cell. A learned potential proposed the poses, r²SCAN+rVV10 relaxed the best, and the other functionals took its lowest structure, which they relaxed again on metals and left as it was elsewhere, so another form may be lower in them. Each value is for the lowest structure found in which the adsorbate stays whole, counted from the clean slab and the free adsorbate, and is negative for binding. A member that reacted in every start, or in effect in its lowest structure, is missing. Reactions weren't searched for and no barrier was calculated, so a member with no remark on a lower product may be only metastable too. Members can also differ in their cell, as each one's coverage shows, and unlike surfaces in their slab's thickness and in how fully they're ended."], "members": [{"member": "SiHMe3", "note": "0.9 per nm²; H bonded to the surface's Ni at 1.63 Å; counted from a metastable form of the clean slab; its class is unchecked against measurements", "r²SCAN+rVV10": -0.89, "rev-vdW-DF2": -0.7, "vdW-DF2": -0.46}, {"member": "SiMe4", "note": "0.9 per nm²; H partly bonded to the surface's Ni at 2.06 Å; counted from a metastable form of the clean slab; its class is unchecked against measurements", "r²SCAN+rVV10": -0.52, "rev-vdW-DF2": -0.36, "vdW-DF2": -0.34}, {"member": "SiMe3F", "note": "0.9 per nm²; F partly bonded to the surface's Ni at 2.25 Å; counted from a metastable form of the clean slab; the search also met a lower product of a reaction, at -1.58 eV in r²SCAN+rVV10; its class is unchecked against measurements", "r²SCAN+rVV10": -0.55, "rev-vdW-DF2": -0.39, "vdW-DF2": -0.37}, {"member": "SiMe3Cl", "note": "0.9 per nm²; Cl bonded to the surface's Ni at 2.44 Å; counted from a metastable form of the clean slab; the search also met a lower product of a reaction, at -1.73 eV in r²SCAN+rVV10; its class is unchecked against measurements; its own record has a doubt", "r²SCAN+rVV10": -0.7, "rev-vdW-DF2": -0.56, "vdW-DF2": -0.39}, {"member": "SiMe3(OH)", "note": "0.9 per nm²; O bonded to the surface's Si at 1.81 Å; counted from a metastable form of the clean slab; its class is unchecked against measurements", "r²SCAN+rVV10": -1.35, "rev-vdW-DF2": -1.14, "vdW-DF2": -0.75}, {"member": "SiMe3(OMe)", "note": "0.9 per nm²; O bonded to the surface's Si at 1.90 Å; counted from a metastable form of the clean slab; its class is unchecked against measurements; its own record has a doubt", "r²SCAN+rVV10": -1.08, "rev-vdW-DF2": -0.9, "vdW-DF2": -0.47}, {"member": "SiMe3(NMe2)", "note": "0.9 per nm²; N bonded to the surface's Si at 2.02 Å; counted from a metastable form of the clean slab; its class is unchecked against measurements; its own record has a doubt", "r²SCAN+rVV10": -1.55, "rev-vdW-DF2": -1.32, "vdW-DF2": -0.68}, {"member": "SiMe3(NHSiMe3)", "note": "0.4 per nm²; N bonded to the surface's Si at 2.03 Å; counted from a metastable form of the clean slab; the search also met a lower product of a reaction, at -2.10 eV in r²SCAN+rVV10; its class is unchecked against measurements", "r²SCAN+rVV10": -0.94, "rev-vdW-DF2": -0.75, "vdW-DF2": -0.55}], "agreement": {"margin": 0.05, "all methods": {"on_each_member's_sign": {"agree": 8, "disagree": 0}, "on_each_pair's_order": {"agree": 21, "disagree": 2, "too_close_to_tell": 5}}, "rev-vdW-DF2 against r²SCAN+rVV10": {"on_each_member's_sign": {"agree": 8, "disagree": 0}, "on_each_pair's_order": {"agree": 26, "disagree": 0, "too_close_to_tell": 2}, "mean_difference": 0.183, "mean_absolute_difference_as_percent_of_the_mean_size": 19.3, "mean_absolute_difference_in_changes_between_members_as_percent_of_their_mean_size": 7.9}, "vdW-DF2 against r²SCAN+rVV10": {"on_each_member's_sign": {"agree": 8, "disagree": 0}, "on_each_pair's_order": {"agree": 21, "disagree": 2, "too_close_to_tell": 5}, "mean_difference": 0.446, "mean_absolute_difference_as_percent_of_the_mean_size": 47.1, "mean_absolute_difference_in_changes_between_members_as_percent_of_their_mean_size": 63.6}}}]}